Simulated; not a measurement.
{"series": "The size of As on a site of N in crystals with a gap, at the charge +1", "what_changes": "the host", "about": "These values are gathered from the members' own records, and the series may have further members that aren't given here. A pair of members is compared in the methods that have both. The methods disagree on it if two put it in opposite orders, each by more than any stated margin, and it's otherwise too close to tell if one is within that margin. Signs are counted likewise. A percentage is null where the mean size is within the margin. Agreement between methods doesn't show that they're right.", "quantities": [{"quantity": "the relaxation volume with the Fermi level tied to the conduction band's edge, in Å³", "methods_and_checks": ["Plane-wave PAW DFT, from supercells' stresses, with each method on its own lattice. Against measurements, and as a share of their mean size, HSE06 missed the volumes of 12 dopants in Si, Ge, GaAs and diamond by 20% on average, the pressure shifts of 16 levels in Si, Ge, GaAs and InP by 19%, and the traceless dipoles of 6 defects in Si and diamond by 26%, with every clear sign right. Most of those levels' shifts are largely the band's own. No other host was checked, and so no oxide or nitride."], "members": [{"member": "wurtzite AlN", "HSE06": 23.4, "DD-r²SCAN": 23.3, "r²SCAN": 23.5}, {"member": "wurtzite GaN", "HSE06": 23.4, "DD-r²SCAN": 22.9, "r²SCAN": 23.0}], "agreement": {"margin": 0.7, "all methods": {"on_each_member's_sign": {"agree": 2, "disagree": 0}, "on_each_pair's_order": {"agree": 0, "disagree": 0, "too_close_to_tell": 1}}, "DD-r²SCAN against HSE06": {"on_each_member's_sign": {"agree": 2, "disagree": 0}, "on_each_pair's_order": {"agree": 0, "disagree": 0, "too_close_to_tell": 1}, "mean_difference": -0.3, "mean_absolute_difference_as_percent_of_the_mean_size": 1.3, "mean_absolute_difference_in_changes_between_members_as_percent_of_their_mean_size": null}, "r²SCAN against HSE06": {"on_each_member's_sign": {"agree": 2, "disagree": 0}, "on_each_pair's_order": {"agree": 0, "disagree": 0, "too_close_to_tell": 1}, "mean_difference": -0.15, "mean_absolute_difference_as_percent_of_the_mean_size": 1.1, "mean_absolute_difference_in_changes_between_members_as_percent_of_their_mean_size": null}}}]}